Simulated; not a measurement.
{"formula": "CuCr4GeS8", "space_group": "F-43m", "property": "phonon spectrum", "method": {"name": "harmonic phonons by finite displacements in r²SCAN", "program": "The DFT code for the forces and phonopy 4.13 for the interpolation, with our own scripts for the force constants and sums", "known_error": "In our tests on crystals that r²SCAN makes magnetic metals, the highest optical frequency at Γ, without any longitudinal shift, was typically 4% from the measured one and at worst 19% (12 crystals), but it gave a stable ferromagnet (hcp Co) a large imaginary mode in two programs."}, "notes": ["The force constants are from frozen waves at 3 distinct wavevectors, on a superlattice that is at least 14 Å across.", "The electrons are smeared by 0.15 eV, which weakens any anomaly that comes from the Fermi surface.", "The sums over the modes are given whether or not the crystal survives to each temperature, and leave out anharmonicity, thermal expansion, the electrons' part and the spins' part.", "The k-points can move a metal's low modes far: in our tests a denser mesh raised one by half in one metal, and made a large imaginary one real in another.", "An instability that the Fermi surface causes between the calculated wavevectors could be missed, as could a weak one to a uniform strain.", "The Debye temperature is that of a Debye spectrum with the same mean frequency, and can lie far from the usual one, which rests on the sound waves.", "The dispersion's lines are in the reciprocal axes of the conventional cell, and run from Γ up to the wave that doubles the primitive cell. A point with * is interpolated, which is least sure for the lowest branches, and can make a real mode imaginary.", "The remaining notes are on the crystal's structure and ground state.", "Without a U, r²SCAN can turn an insulating sulfide or selenide with moments into a metal, as r²SCAN did GaV₄S₈ in our tests, though most such metals had no gap in HSE06 either.", "r²SCAN can give a metal moments that are too large, or that the real one lacks, and can choose the wrong order."], "structure": {"cell": {"a": 9.994}, "sites": [["Cu", "4a", 0, 0, 0], ["Cr", "16e", 0.6287, 0.6287, 0.6287], ["Ge", "4c", 0.25, 0.25, 0.25], ["S", "16e", 0.387, 0.387, 0.387], ["S", "16e", 0.8669, 0.8669, 0.8669]], "relaxed_in": "r²SCAN", "starting_structure": "a guess, made by putting other elements into another crystal's structure, and relaxing or resizing it with learned potentials"}, "values": {"has_imaginary_modes": false, "highest_frequency_cm-1": 380, "optical_frequencies_at_gamma_cm-1": [119, 119, 119, 127, 127, 127, 141, 141, 141, 209, 209, 233, 233, 233, 245, 245, 245, 251, 251, 289, 289, 289, 298, 299, 299, 299, 306, 306, 306, 309, 309, 334, 334, 334, 334, 359, 359, 359, 377], "frequencies_at_zone_boundary_cm-1": {"L": [72, 72, 96, 96, 118, 123, 123, 132, 134, 153, 175, 175, 176, 184, 184, 226, 226, 245, 245, 250, 258, 262, 273, 273, 293, 293, 295, 300, 300, 301, 301, 313, 313, 317, 328, 328, 329, 350, 350, 353, 361, 380], "X": [88, 88, 100, 100, 115, 124, 124, 136, 153, 164, 167, 176, 176, 186, 187, 187, 223, 231, 254, 257, 263, 263, 272, 273, 287, 287, 296, 303, 304, 304, 305, 309, 309, 330, 330, 330, 331, 348, 351, 351, 358, 366]}, "dispersion_cm-1": {"(ζ, 0, 0)": {"ζ = 0": [0, 0, 0, 119, 119, 119, 127, 127, 127, 141, 141, 141, 209, 209, 233, 233, 233, 245, 245, 245, 251, 251, 289, 289, 289, 298, 299, 299, 299, 306, 306, 306, 309, 309, 334, 334, 334, 334, 359, 359, 359, 377], "ζ = 1/2*": [49, 49, 89, 115, 116, 116, 124, 124, 134, 152, 152, 152, 199, 201, 216, 216, 225, 251, 254, 255, 255, 258, 264, 277, 287, 287, 299, 299, 304, 305, 306, 308, 308, 317, 332, 333, 333, 347, 354, 356, 356, 375], "ζ = 1": [88, 88, 100, 100, 115, 124, 124, 136, 153, 164, 167, 176, 176, 186, 187, 187, 223, 231, 254, 257, 263, 263, 272, 273, 287, 287, 296, 303, 304, 304, 305, 309, 309, 330, 330, 330, 331, 348, 351, 351, 358, 366]}, "(ζ, ζ, 0)": {"ζ = 0": [0, 0, 0, 119, 119, 119, 127, 127, 127, 141, 141, 141, 209, 209, 233, 233, 233, 245, 245, 245, 251, 251, 289, 289, 289, 298, 299, 299, 299, 306, 306, 306, 309, 309, 334, 334, 334, 334, 359, 359, 359, 377], "ζ = 1/2*": [70, 70, 100, 107, 114, 123, 124, 129, 141, 143, 154, 173, 182, 195, 204, 216, 223, 243, 246, 256, 257, 262, 268, 272, 292, 293, 297, 298, 301, 303, 304, 309, 312, 320, 327, 328, 338, 349, 350, 353, 359, 376], "ζ = 1": [88, 88, 100, 100, 115, 124, 124, 136, 153, 164, 167, 176, 176, 186, 187, 187, 223, 231, 254, 257, 263, 263, 272, 273, 287, 287, 296, 303, 304, 304, 305, 309, 309, 330, 330, 330, 331, 348, 351, 351, 358, 366]}, "(ζ, ζ, ζ)": {"ζ = 0": [0, 0, 0, 119, 119, 119, 127, 127, 127, 141, 141, 141, 209, 209, 233, 233, 233, 245, 245, 245, 251, 251, 289, 289, 289, 298, 299, 299, 299, 306, 306, 306, 309, 309, 334, 334, 334, 334, 359, 359, 359, 377], "ζ = 1/4*": [42, 42, 78, 112, 112, 121, 125, 125, 137, 138, 155, 155, 200, 200, 217, 228, 228, 247, 247, 251, 261, 261, 269, 273, 293, 293, 298, 298, 301, 304, 304, 311, 311, 312, 328, 332, 332, 350, 355, 355, 358, 378], "ζ = 1/2": [72, 72, 96, 96, 118, 123, 123, 132, 134, 153, 175, 175, 176, 184, 184, 226, 226, 245, 245, 250, 258, 262, 273, 273, 293, 293, 295, 300, 300, 301, 301, 313, 313, 317, 328, 328, 329, 350, 350, 353, 361, 380]}}, "density_of_states": {"bin_width_cm-1": 20, "percent_of_modes": [0, 0, 1, 2, 3, 6, 8, 4, 5, 5, 4, 3, 9, 7, 10, 13, 9, 9, 2]}, "mean_frequency_cm-1": 240, "mean_frequency_by_element_cm-1": {"Cu": 125, "Cr": 235, "Ge": 171, "S": 266}, "debye_temperature_of_the_mean_frequency_K": 460, "widest_gap_cm-1": 0, "zero_point_energy_meV_per_atom": 44.6, "vibrational_free_energy_meV_per_atom": {"50 K": 44, "100 K": 43, "200 K": 31, "298 K": 9, "600 K": -97, "1000 K": -297}, "vibrational_entropy_J_per_K_mol_atoms": {"50 K": 1.5, "100 K": 6.1, "200 K": 16.8, "298 K": 25.1, "600 K": 41.4, "1000 K": 53.9}, "isochoric_heat_capacity_J_per_K_mol_atoms": {"50 K": 3.5, "100 K": 10.8, "200 K": 19.3, "298 K": 22.1, "600 K": 24.2, "1000 K": 24.7}, "isochoric_specific_heat_at_298_K_J_per_g_K": 0.515, "mean_on_site_force_constant_N_per_m": {"Cu": 66, "Cr": 192, "Ge": 150, "S": 144}, "rms_displacement_along_one_axis_at_298_K_Å": {"Cu": 0.101, "Cr": 0.077, "Ge": 0.083, "S": 0.083}, "rms_displacement_along_one_axis_at_0_K_Å": {"Cu": 0.048, "Cr": 0.041, "Ge": 0.041, "S": 0.048}}, "ground_state": {"method": "r²SCAN", "program": "dft", "energy_above_hull_meV_per_atom": 4, "magnetic_order": "ferromagnetic"}, "notes_on_the_results": {"notes": ["The zone's boundary is listed only where a wave doubles the cell. The softest mode there has 43% of its kinetic energy on S, 36% on Cr and 11% on Ge, and moves the atoms mostly across the wavevector.", "The spectrum has no gap wider than 6 cm⁻¹.", "The forces are those of its calculated ferromagnetic order at 0 K."]}, "run_times": {"this_property": ["r²SCAN single point (14 atoms, 6×6×6 k-mesh, spin-polarised): 37 s on 4 vCPUs (AMD EPYC).", "r²SCAN single point, 24 runs (spin-polarised): from 45 s (14 atoms, 6×6×6 k-mesh) to 2.1 min (28 atoms, 108 k-points) on 16 vCPUs (AMD EPYC), summing to 36 min.", "phonopy, phonon spectrum and thermal properties from given force constants (14 atoms): 2 s on 4 vCPUs (AMD EPYC).", "phonopy, phonon density of states from given force constants (14 atoms): 1 s on 4 vCPUs (AMD EPYC).", "phonopy, phonon dispersion from given force constants (14 atoms): 2 s on 4 vCPUs (AMD EPYC).", "Together these used 9.5 vCPU-hours."]}}